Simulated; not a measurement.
{"formula": "Sr4Hf3SnO12", "space_group": "P-1", "property": "Bader charges", "method": {"name": "r²SCAN, with Bader's analysis of the density", "program": "our DFT code", "known_error": "In our tests on over 100 crystals, our DFT code's and VASP's mean charges of an element differed by 0.01 e in the median, and by about 0.3 e at most, in perchlorates, where our DFT code's match a calculation with all the electrons."}, "notes": ["A Bader charge is not an oxidation state: in a salt it's usually smaller, and in an alloy it also counts how the atoms share the space.", "Our own script averages the atoms' charges, and gives any maximum of the density on a bond between two like atoms of a non-metal or metalloid to those atoms.", "The values leave out spin–orbit coupling.", "The remaining notes are on the crystal's structure and ground state.", "The gap in r²SCAN is typically 20 to 30% too narrow, by our tests."], "values": {"mean_charges_e": {"Sr": 1.62, "Hf": 2.68, "Sn": 2.57, "O": -1.43}, "mean_basin_volumes_Å3": {"Sr": 16.2, "Hf": 9.7, "Sn": 9.7, "O": 13.9}}, "structure": {"cell": {"a": 5.757, "b": 5.779, "c": 8.146, "alpha": 90.03, "beta": 90.02, "gamma": 90.03}, "sites": [["Sr", "2i", 0.0061, 0.5249, 0.2511], ["Sr", "2i", 0.4955, 0.0256, 0.2514], ["Hf", "1a", 0, 0, 0], ["Hf", "1b", 0, 0, 0.5], ["Hf", "1e", 0.5, 0.5, 0], ["Sn", "1h", 0.5, 0.5, 0.5], ["O", "2i", 0.0668, 0.0145, 0.7498], ["O", "2i", 0.215, 0.285, 0.035], ["O", "2i", 0.2227, 0.2787, 0.4638], ["O", "2i", 0.2792, 0.7775, 0.4647], ["O", "2i", 0.2851, 0.7848, 0.0346], ["O", "2i", 0.4323, 0.5134, 0.749]], "relaxed_in": "r²SCAN", "starting_structure": "a guess, made by putting other elements into another crystal's structure, and relaxing or resizing it with learned potentials"}, "ground_state": {"method": "r²SCAN", "program": "our DFT code", "energy_above_hull_meV_per_atom": 0, "magnetic_order": "none"}, "run_times": {"this_property": ["Our DFT code, r²SCAN single point with Bader charges (20 atoms, 150 k-points): 20 s on 16 vCPUs (AMD EPYC)."]}}